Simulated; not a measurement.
{"series": "Adsorption of ethyl compounds, EtX, on GaN(0001), with OH on three in four of the top Ga atoms and H₂O on the rest", "what_changes": "the head group X", "about": "These values are gathered from the members' own records, and the series may have further members that aren't given here. A pair of members is compared in the methods that have both. The methods disagree on it if two put it in opposite orders, each by more than any stated margin, and it's otherwise too close to tell if one is within that margin. Signs are counted likewise. A percentage is null where the mean size is within the margin. Agreement between methods doesn't show that they're right.", "quantities": [{"quantity": "adsorption energy, in eV", "methods_and_checks": ["Plane-wave PAW DFT, with one adsorbate in a periodic slab's cell. A learned potential proposed the poses, r²SCAN+rVV10 relaxed the best, and the other functionals took its lowest structure, which they relaxed again on metals and left as it was elsewhere, so another form may be lower in them. Each value is for the lowest structure found in which the adsorbate stays whole, counted from the clean slab and the free adsorbate, and is negative for binding. A member that reacted in every start, or in effect in its lowest structure, is missing. Reactions weren't searched for and no barrier was calculated, so a member with no remark on a lower product may be only metastable too. Members can also differ in their cell, as each one's coverage shows, and unlike surfaces in their slab's thickness and in how fully they're ended."], "members": [{"member": "C2H6", "note": "1.0 per nm²; no bond to the surface; counted from a metastable form of the clean slab; its class is unchecked against measurements", "r²SCAN+rVV10": -0.23, "rev-vdW-DF2": -0.19, "RPBE-D3": -0.22, "HSE06-D3": -0.23, "ωB97M-V": -0.23}, {"member": "EtOH", "note": "1.0 per nm²; hydrogen-bonded; counted from a metastable form of the clean slab; its class is unchecked against measurements", "r²SCAN+rVV10": -0.79, "rev-vdW-DF2": -0.73, "RPBE-D3": -0.65, "HSE06-D3": -0.77, "ωB97M-V": -0.69}, {"member": "EtSH", "note": "1.0 per nm²; hydrogen-bonded; counted from a metastable form of the clean slab; its class is unchecked against measurements", "r²SCAN+rVV10": -0.53, "rev-vdW-DF2": -0.48, "RPBE-D3": -0.49, "HSE06-D3": -0.56, "ωB97M-V": -0.47}], "agreement": {"margin": 0.05, "all methods": {"on_each_member's_sign": {"agree": 3, "disagree": 0}, "on_each_pair's_order": {"agree": 3, "disagree": 0}}, "rev-vdW-DF2 against r²SCAN+rVV10": {"on_each_member's_sign": {"agree": 3, "disagree": 0}, "on_each_pair's_order": {"agree": 3, "disagree": 0}, "mean_difference": 0.05, "mean_absolute_difference_as_percent_of_the_mean_size": 9.7, "mean_absolute_difference_in_changes_between_members_as_percent_of_their_mean_size": 3.6}, "RPBE-D3 against r²SCAN+rVV10": {"on_each_member's_sign": {"agree": 3, "disagree": 0}, "on_each_pair's_order": {"agree": 3, "disagree": 0}, "mean_difference": 0.0633, "mean_absolute_difference_as_percent_of_the_mean_size": 12.3, "mean_absolute_difference_in_changes_between_members_as_percent_of_their_mean_size": 23.2}, "HSE06-D3 against r²SCAN+rVV10": {"on_each_member's_sign": {"agree": 3, "disagree": 0}, "on_each_pair's_order": {"agree": 3, "disagree": 0}, "mean_difference": -0.00333, "mean_absolute_difference_as_percent_of_the_mean_size": 3.2, "mean_absolute_difference_in_changes_between_members_as_percent_of_their_mean_size": 8.9}, "ωB97M-V against r²SCAN+rVV10": {"on_each_member's_sign": {"agree": 3, "disagree": 0}, "on_each_pair's_order": {"agree": 3, "disagree": 0}, "mean_difference": 0.0533, "mean_absolute_difference_as_percent_of_the_mean_size": 10.3, "mean_absolute_difference_in_changes_between_members_as_percent_of_their_mean_size": 17.9}}}]}